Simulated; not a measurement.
{"series": "Adsorption of aromatic rings on TiN(111), with a full layer of O in the places of the next N", "what_changes": "the ring", "about": "These values are gathered from the members' own records, and the series may have further members that aren't given here. A pair of members is compared in the methods that have both. The methods disagree on it if two put it in opposite orders, each by more than any stated margin, and it's otherwise too close to tell if one is within that margin. Signs are counted likewise. A percentage is null where the mean size is within the margin. Agreement between methods doesn't show that they're right.", "quantities": [{"quantity": "adsorption energy, in eV", "methods_and_checks": ["Plane-wave PAW DFT, with one adsorbate in a periodic slab's cell. A learned potential proposed the poses, r²SCAN+rVV10 relaxed the best, and the other functionals took its lowest structure, which they relaxed again on metals and left as it was elsewhere, so another form may be lower in them. Each value is for the lowest structure found in which the adsorbate stays whole, counted from the clean slab and the free adsorbate, and is negative for binding. A member that reacted in every start, or in effect in its lowest structure, is missing. Reactions weren't searched for and no barrier was calculated, so a member with no remark on a lower product may be only metastable too. Members can also differ in their cell, as each one's coverage shows, and unlike surfaces in their slab's thickness and in how fully they're ended."], "members": [{"member": "C6H6", "note": "1.1 per nm²; no bond to the surface; its class is unchecked against measurements", "r²SCAN+rVV10": -0.53, "rev-vdW-DF2": -0.44, "vdW-DF2": -0.45}, {"member": "pyridine", "note": "1.1 per nm²; N bonded to the surface's Ti at 2.08 Å, with 3 Ti–N bonds of the slab opened; its class is unchecked against measurements", "r²SCAN+rVV10": -0.89, "rev-vdW-DF2": -0.79, "vdW-DF2": -1.38}, {"member": "pyrrole", "note": "1.1 per nm²; C bonded to the surface's Ti at 2.34 Å, with 3 Ti–N bonds of the slab opened; its class is unchecked against measurements", "r²SCAN+rVV10": -0.6, "rev-vdW-DF2": -0.49, "vdW-DF2": -0.98}, {"member": "thiophene", "note": "1.1 per nm²; no bond to the surface; its class is unchecked against measurements", "r²SCAN+rVV10": -0.48, "rev-vdW-DF2": -0.41, "vdW-DF2": -0.43}, {"member": "imidazole", "note": "1.1 per nm²; N bonded to the surface's Ti at 2.09 Å, with 3 Ti–N bonds of the slab opened; its class is unchecked against measurements", "r²SCAN+rVV10": -0.93, "rev-vdW-DF2": -0.84, "vdW-DF2": -1.42}, {"member": "triazole", "note": "1.1 per nm²; N bonded to the surface's Ti at 2.11 Å, with 3 Ti–N bonds of the slab opened; its class is unchecked against measurements", "r²SCAN+rVV10": -0.79, "rev-vdW-DF2": -0.71, "vdW-DF2": -1.3}, {"member": "benzotriazole", "note": "1.1 per nm²; N bonded to the surface's Ti at 2.15 Å, with 3 Ti–N bonds of the slab opened; its class is unchecked against measurements", "r²SCAN+rVV10": -0.89, "rev-vdW-DF2": -0.75, "vdW-DF2": -1.32}], "agreement": {"margin": 0.05, "all methods": {"on_each_member's_sign": {"agree": 7, "disagree": 0}, "on_each_pair's_order": {"agree": 15, "disagree": 0, "too_close_to_tell": 6}}, "rev-vdW-DF2 against r²SCAN+rVV10": {"on_each_member's_sign": {"agree": 7, "disagree": 0}, "on_each_pair's_order": {"agree": 15, "disagree": 0, "too_close_to_tell": 6}, "mean_difference": 0.0971, "mean_absolute_difference_as_percent_of_the_mean_size": 13.3, "mean_absolute_difference_in_changes_between_members_as_percent_of_their_mean_size": 11.9}, "vdW-DF2 against r²SCAN+rVV10": {"on_each_member's_sign": {"agree": 7, "disagree": 0}, "on_each_pair's_order": {"agree": 16, "disagree": 0, "too_close_to_tell": 5}, "mean_difference": -0.31, "mean_absolute_difference_as_percent_of_the_mean_size": 47.6, "mean_absolute_difference_in_changes_between_members_as_percent_of_their_mean_size": 125.4}}}]}